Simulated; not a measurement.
{"material": "Ia-3 Ho₂O₃(110) on P6₃/mmc InSe(0001)", "family": "junctions of semiconductors and insulators", "design": {"substrate": "InSe", "film": "Ho2O3", "fit": 1}, "method": "One abrupt interface between two stoichiometric slabs in vacuum, at 0 K, with the film strained to the substrate. Indices are on the axes of each space group's standard setting. Each crystal was relaxed beforehand in r²SCAN+rVV10 in VASP. The learned potential PET-MAD ranked its faces and endings, and with D3 chose the arrangement, and but for magnetic metals and some other magnets set the film's thinning and inner displacements and each slab's far face, which DFT holds as they are. r²SCAN+rVV10 in our DFT code (PAW, 480 eV, dipole correction) relaxed up to 6 Å on each side of the interface, and the same atoms of each slab alone, for up to three pairs of endings. The values are those of the pair with the highest work of separation less the cost of its two cuts, which is the potential's less what the bare slabs gain in DFT. Band edges are those of the unstrained bulk crystals in HSE06, plus any spin–orbit shift from r²SCAN in VASP, lined up by the atoms' potentials in each slab's middle, and followed to the interface along any field there.", "check_against_measurements": {"summary": "The valence offsets were compared with published measurements on 103 pairs, whatever face was measured, and the conduction offsets on 40, many of them derived from measured gaps. They were 0.91 and 0.93 eV off (root mean square). Half of the valence offsets were within 0.38 eV, but 19 missed by over 1 eV, and the worst by 3.9 eV. Sorted afterwards, those with a face that is said to be made neutral by a partly filled plane, or with a warning of a field, did no better than predicting no change, and those with a gap of over 6 eV were about 1.2 eV off. The work and the dipole are unchecked. About a fifth of the library was added after this comparison: most of its magnets, ordered alloys and semimetals, every crystal of over 24 atoms, and those with Pr, Nd or a noble gas.", "properties": {"valence offset": {"bar": "missed, with a mean error in a change of 0.92 eV, against a bar of 0.35 and 1.76 for predicting no change", "least_change_taken_as_resolved": "0.95 eV"}, "conduction offset": {"bar": "missed, with a mean error in a change of 0.70 eV, against a bar of 0.35 and 1.42 for predicting no change", "least_change_taken_as_resolved": "0.95 eV"}}}, "known_limit": "Where our DFT code holds a lanthanide's 4f shell in the core, it uses pslibrary's PAW files with an added f projector. That projector was set by agreement with VASP, so a repeat in VASP isn't wholly independent.", "warnings": ["The 4f electrons of Ho are held in the core, as for a trivalent atom, by pslibrary's PAW files with an added f projector that was set by agreement with VASP.", "Only those faces of Ho₂O₃ that have small cells were tried, so it may have one of lower energy.", "Nothing tests how far the two crystals would react in time, or whether this interface could be grown. Other faces, endings or oxygen contents can give very different values."], "substrate": {"formula": "InSe", "space_group": "P6_3/mmc", "lattice_lengths_A": [4.026, 4.026, 16.911], "face": "(0001)", "cells_in_the_ending": 1, "outer_planes_before_relaxing": "Se, In at 1.3 Å", "on_the_relaxed_bare_face": "each element's outermost atom lies at a depth of 0.0 Å for Se and 1.3 Å for In", "hse06_gap_eV": 1.12, "r2scan_rvv10_gap_without_spin_orbit_coupling_eV": 0.81, "spin_orbit_coupling_included": true, "bare_ionisation_energy_eV": 5.69, "bare_electron_affinity_eV": 4.57}, "film": {"formula": "Ho2O3", "space_group": "Ia-3", "lattice_lengths_A": [10.5, 10.5, 10.5], "face": "(110)", "cells_in_the_ending": 1, "outer_planes_before_relaxing": "Ho₃O₃, HoO₃ at 0.4 Å, HoO₃ at 1.9 Å, Ho₃O₂ at 2.2 Å", "on_the_relaxed_bare_face": "each element's outermost atom lies at a depth of 0.0 Å for O and 0.0 Å for Ho", "note": "The lattice lengths are the unstrained crystal's, and the bare levels the strained film's.", "hse06_gap_eV": 5.54, "r2scan_rvv10_gap_without_spin_orbit_coupling_eV": 4.48, "spin_orbit_coupling_included": true, "bare_ionisation_energy_eV": 5.95, "bare_electron_affinity_eV": 0.42}, "fit": "2 cells of Ho₂O₃(110) on 11 of InSe(0001), with [001] along [5-4-10], in 154.4 Å² and 332 atoms; the film is strained by +2.8% and −3.6% in the plane and +0.4% along its normal", "values": {"valence_offset_eV": -0.41, "conduction_offset_eV": 4.0, "work_of_separation_J_per_m2": 0.4, "shortest_distance_across_A": 2.87, "interface_dipole_eV": -0.15, "alignment": "straddling (type I), with the lower conduction edge in InSe and the higher valence edge in InSe"}, "standard_errors": {}, "definitions": {"valence_offset_eV": "The film's valence edge less the substrate's.", "conduction_offset_eV": "The film's conduction edge less the substrate's.", "work_of_separation_J_per_m2": "The energy to part the interface into two relaxed slabs, with the film still strained.", "shortest_distance_across_A": "The shortest distance between an atom of the substrate and one of the film.", "interface_dipole_eV": "How far joining raises the film's levels against the substrate's, from where a common vacuum level puts them."}, "search": ["the learned potential PET-MAD, with D3's dispersion, relaxed 32 placings of 2 pairs of endings, and has a work of separation of 0.51 J/m² for this one", "InSe ends, before relaxing and in one cell of its face, in Se, In at 1.3 Å", "Ho₂O₃ ends, before relaxing and in one cell of its face, in Ho₃O₃, HoO₃ at 0.4 Å, HoO₃ at 1.9 Å, Ho₃O₂ at 2.2 Å", "the potential has no spin, and was given Y in place of Ho"], "other_endings": ["in the same DFT with Ho₂O₃ ending in HoO₃, Ho₃O₂ at 0.4 Å, O at 0.6 Å, Ho₃O₃ at 2.1 Å, which ranks 0.03 J/m² behind: valence offset −0.68 eV, conduction offset +3.74 eV, dipole −0.22 eV and work of separation 0.38 J/m², with a bare ionisation energy of 6.15 eV for Ho₂O₃ and O–Se nearest across (its joined cell's furthest atom, of O, moved 0.28 Å)"], "bonding": "shortest distance across 2.87 Å (O–Se, the film's atom first); contacts within 1.17 times their covalent radii and 0.7 Å of both atoms' shortest: Ho–Se 3.9 per nm² at 3.01–3.47 Å", "structure": {"cell_A": [[-2.013, 10.459, 0.0], [-14.09, -3.486, 0.0], [0.0, 0.0, 56.0]], "symbols": "Se In In Se Se In In Se Se In In Se Se In In Se Se In In Se Se In In Se Se In In Se Se In In Se Se In In Se Se In In Se Se In In Se Se In In Se Se In In Se Se In In Se Se In In Se Se In In Se Se In In Se Se In In Se Se In In Se Se In In Se Se In In Se Se In In Se Se In In Se Se In In Se Se In In Se Se In In Se Se In In Se Se In In Se Se In In Se Se In In Se Se In In Se Se In In Se Se In In Se O Ho O O Ho Ho O O Ho O Ho O O O Ho Ho O O O Ho O Ho O O Ho Ho O O Ho O Ho O O O Ho Ho O O O Ho O Ho O O Ho Ho O O Ho O Ho O O O Ho Ho O O O Ho O Ho O O Ho Ho O O Ho O Ho O O O Ho Ho O O O Ho O Ho O O Ho Ho O O Ho O Ho O O O Ho Ho O O O Ho O Ho O O Ho Ho O O Ho O Ho O O O Ho Ho O O O Ho O Ho O O Ho Ho O O Ho O Ho O O O Ho Ho O O O Ho O Ho O O Ho Ho O O Ho O Ho O O O Ho Ho O O O Ho O Ho O O Ho Ho O O Ho O Ho O O O Ho Ho O O O Ho O Ho O O Ho Ho O O Ho O Ho O O O Ho Ho O O O Ho", "substrate_atoms": 132, "positions_from_the_learned_potential_A": [[-12.07, 2.33, 6.84], [-10.06, 1.17, 8.11], [-10.06, 1.16, 10.91], [-12.08, 2.32, 12.18], [-10.06, 1.16, 15.31], [-12.08, 2.32, 16.58], [-12.08, 2.32, 19.37], [-10.06, 1.16, 20.63], [-12.08, 2.32, 23.76], [-10.06, 1.17, 25.03], [-10.07, 1.19, 27.82], [-12.07, 2.28, 29.16], [-14.08, 5.82, 6.84], [-12.07, 4.66, 8.11], [-12.08, 4.65, 10.91], [-14.09, 5.81, 12.18], [-12.08, 4.65, 15.31], [-14.09, 5.81, 16.58], [-14.09, 5.81, 19.37], [-12.08, 4.65, 20.63], [-14.09, 5.81, 23.76], [-12.08, 4.65, 25.04], [-12.13, 4.58, 27.85], [-14.1, 5.77, 29.2], [-8.04, 2.33, 6.84], [-6.03, 1.17, 8.11], [-6.04, 1.16, 10.91], [-8.05, 2.32, 12.18], [-6.04, 1.16, 15.31], [-8.05, 2.32, 16.58], [-8.05, 2.32, 19.37], [-6.04, 1.16, 20.63], [-8.05, 2.32, 23.76], [-6.04, 1.17, 25.02], [-6.04, 1.16, 27.83], [-8.04, 2.29, 29.17], [-10.06, 5.82, 6.84], [-8.05, 4.66, 8.11], [-8.05, 4.65, 10.91], [-10.06, 5.81, 12.18], [-8.05, 4.65, 15.31], [-10.06, 5.81, 16.58], [-10.06, 5.81, 19.37], [-8.05, 4.65, 20.63], [-10.06, 5.81, 23.76], [-8.06, 4.64, 25.0], [-8.13, 4.53, 27.78], [-10.08, 5.77, 29.11], [-10.06, -1.16, 6.84], [-10.06, 8.14, 8.11], [-10.06, 8.13, 10.91], [-10.06, -1.16, 12.18], [-10.06, 8.13, 15.31], [-10.06, -1.16, 16.58], [-10.06, -1.16, 19.37], [-10.06, 8.13, 20.63], [-10.06, -1.16, 23.76], [-10.06, 8.13, 25.02], [-9.97, 8.12, 27.82], [-10.03, -1.19, 29.01], [-4.02, 2.33, 6.84], [-2.01, 1.17, 8.11], [-2.01, 1.16, 10.91], [-4.03, 2.32, 12.18], [-2.01, 1.16, 15.31], [-4.03, 2.32, 16.58], [-4.03, 2.32, 19.37], [-2.01, 1.16, 20.63], [-4.03, 2.32, 23.76], [-2.01, 1.16, 25.01], [-2.04, 1.11, 27.81], [-4.0, 2.32, 29.16], [-6.03, 5.82, 6.84], [-4.02, 4.66, 8.11], [-4.03, 4.65, 10.91], [-6.04, 5.81, 12.18], [-4.03, 4.65, 15.31], [-6.04, 5.81, 16.58], [-6.04, 5.81, 19.37], [-4.03, 4.65, 20.63], [-6.04, 5.81, 23.76], [-4.03, 4.64, 24.99], [-4.01, 4.58, 27.76], [-6.09, 5.81, 28.89], [-6.03, -1.16, 6.84], [-6.03, 8.14, 8.11], [-6.04, 8.13, 10.91], [-6.04, -1.16, 12.18], [-6.04, 8.13, 15.31], [-6.04, -1.16, 16.58], [-6.04, -1.16, 19.37], [-6.04, 8.13, 20.63], [-6.04, -1.16, 23.76], [-6.03, 8.14, 25.03], [-6.0, 8.26, 27.82], [-6.01, -1.14, 29.13], [-14.08, -1.16, 6.84], [-12.07, -2.32, 8.11], [-12.08, -2.32, 10.91], [-14.09, -1.16, 12.18], [-12.08, -2.32, 15.31], [-14.09, -1.16, 16.58], [-14.09, -1.16, 19.37], [-12.08, -2.32, 20.63], [-14.09, -1.16, 23.76], [-12.08, -2.33, 25.01], [-12.06, -2.42, 27.81], [-14.06, -1.14, 29.04], [-2.01, 5.82, 6.84], [-14.08, 1.17, 8.11], [-14.09, 1.16, 10.91], [-2.01, 5.81, 12.18], [-14.09, 1.16, 15.31], [-2.01, 5.81, 16.58], [-2.01, 5.81, 19.37], [-14.09, 1.16, 20.63], [-2.01, 5.81, 23.76], [-14.1, 1.17, 25.02], [-14.05, 1.22, 27.81], [-2.07, 5.83, 29.02], [-4.02, 9.3, 6.84], [-2.01, 8.14, 8.11], [-2.01, 8.13, 10.91], [-4.03, 9.3, 12.18], [-2.01, 8.13, 15.31], [-4.03, 9.3, 16.58], [-4.03, 9.3, 19.37], [-2.01, 8.13, 20.63], [-4.03, 9.3, 23.76], [-2.01, 8.14, 25.04], [-2.05, 8.2, 27.84], [-4.02, 9.33, 29.21], [-13.69, 2.69, 49.16], [-4.25, 3.76, 48.96], [-3.0, 5.56, 49.08], [-2.06, -0.41, 48.99], [-0.98, 4.55, 48.78], [-2.01, 9.76, 48.76], [-13.96, 5.82, 48.89], [-7.14, 6.92, 48.61], [-11.82, 1.79, 48.6], [-2.46, 2.79, 48.52], [-14.03, 4.04, 47.44], [-14.14, -2.72, 47.22], [-4.81, 4.63, 47.1], [-2.06, 8.32, 47.17], [-3.21, 6.34, 47.01], [-10.31, 4.6, 47.12], [-5.0, 7.56, 46.85], [-1.08, 5.56, 46.82], [-12.07, 3.23, 46.9], [-6.62, 5.91, 46.76], [-10.56, 6.15, 45.47], [-15.86, 6.29, 45.37], [-13.84, 5.22, 45.41], [-13.25, 0.37, 45.15], [-11.58, 1.9, 45.12], [-4.52, 3.61, 45.1], [-1.84, -0.09, 45.1], [-3.25, 5.5, 44.86], [-1.24, 4.44, 44.85], [-6.55, 4.54, 44.78], [-10.48, 4.86, 43.49], [-5.03, 7.48, 43.39], [-1.93, 8.69, 43.41], [-12.09, 3.18, 43.33], [-13.88, 4.41, 43.25], [-6.79, 6.13, 43.22], [-14.99, 2.44, 43.15], [-12.29, 6.09, 43.09], [-0.94, 2.98, 43.04], [-3.02, 6.75, 42.98], [-12.67, -2.47, 41.69], [-5.34, 8.94, 41.61], [-9.96, 3.85, 41.59], [-3.16, 5.08, 41.49], [-2.0, 9.72, 41.37], [-1.0, 4.49, 41.37], [-12.93, 0.42, 41.25], [-14.18, 5.14, 41.16], [-12.76, 7.02, 41.13], [-3.41, 7.97, 41.05], [-7.03, 5.72, 39.76], [-15.15, 2.52, 39.7], [-11.85, 2.9, 39.65], [-1.1, 3.06, 39.59], [-10.26, 4.57, 39.49], [-3.26, 6.34, 39.52], [-12.05, 5.81, 39.41], [-0.07, 0.3, 39.33], [-5.02, 4.99, 39.35], [-13.66, 4.12, 39.25], [-3.53, 7.92, 37.97], [-14.86, 1.07, 37.91], [-6.8, 6.98, 37.91], [-14.26, 5.59, 37.69], [-4.52, 3.62, 37.64], [-11.57, 1.88, 37.64], [-2.84, 5.14, 37.59], [-10.3, 3.75, 37.38], [-2.23, 9.66, 37.37], [-13.57, 2.81, 37.31], [-3.45, 6.62, 35.99], [-12.08, 5.73, 35.93], [-0.94, 3.44, 35.97], [-5.06, 4.91, 35.87], [-6.84, 6.16, 35.78], [-13.85, 4.38, 35.72], [-13.99, -2.8, 35.68], [-5.26, 7.87, 35.58], [-1.95, 8.22, 35.58], [-10.06, 4.98, 35.52], [-13.66, 2.75, 34.18], [-4.35, 3.68, 34.11], [-2.93, 5.56, 34.13], [-2.16, -0.13, 33.94], [-0.99, 4.48, 33.87], [-1.99, 9.7, 33.75], [-13.94, 5.6, 33.76], [-7.14, 6.83, 33.66], [-11.72, 1.8, 33.49], [-2.43, 2.71, 33.51], [-14.12, 3.87, 32.28], [-14.24, -2.65, 32.16], [-4.8, 4.61, 32.17], [-2.12, 8.1, 32.31], [-3.18, 6.25, 32.03], [-10.27, 4.63, 32.11], [-5.06, 7.4, 31.9], [-1.07, 5.44, 31.92], [-12.03, 3.49, 31.87], [-6.51, 5.76, 31.87], [-5.64, -0.79, 49.16], [-12.3, 7.25, 48.96], [-9.04, -1.42, 49.08], [-10.12, 3.08, 48.99], [-9.03, 8.04, 48.78], [-8.04, 2.79, 48.76], [-5.91, 2.33, 48.89], [-13.18, -0.06, 48.61], [-5.78, 8.77, 48.6], [-10.51, 6.28, 48.52], [-5.97, 0.55, 47.44], [-8.1, 4.25, 47.22], [-10.85, -2.34, 47.1], [-8.1, 1.35, 47.17], [-9.25, -0.63, 47.01], [-2.25, 1.11, 47.12], [-11.04, 0.59, 46.85], [-7.12, -1.42, 46.82], [-4.01, -0.25, 46.9], [-12.66, -1.06, 46.76], [-2.51, 2.67, 45.47], [-7.81, 2.8, 45.37], [-5.79, 1.74, 45.41], [-7.22, 7.34, 45.15], [-5.54, 8.87, 45.12], [-12.57, 7.1, 45.1], [-9.89, 3.4, 45.1], [-9.29, -1.47, 44.86], [-9.29, 7.93, 44.85], [-12.59, -2.43, 44.78], [-2.43, 1.37, 43.49], [-11.07, 0.51, 43.39], [-7.96, 1.72, 43.41], [-4.04, -0.31, 43.33], [-5.83, 0.92, 43.25], [-12.83, -0.84, 43.22], [-6.94, -1.05, 43.15], [-4.23, 2.6, 43.09], [-8.99, 6.46, 43.04], [-9.06, -0.22, 42.98], [-6.63, 4.5, 41.69], [-11.37, 1.97, 41.61], [-1.91, 0.36, 41.59], [-9.2, -1.89, 41.49], [-8.04, 2.75, 41.37], [-9.05, 7.98, 41.37], [-6.9, 7.39, 41.25], [-6.13, 1.65, 41.16], [-4.71, 3.53, 41.13], [-9.45, 1.0, 41.05], [-13.07, -1.25, 39.76], [-7.1, -0.96, 39.7], [-3.8, -0.59, 39.65], [-9.15, 6.55, 39.59], [-2.21, 1.09, 39.49], [-9.29, -0.63, 39.52], [-4.0, 2.32, 39.41], [-8.12, 3.78, 39.33], [-11.06, -1.98, 39.35], [-5.61, 0.64, 39.25], [-9.56, 0.94, 37.97], [-8.82, 8.04, 37.91], [-12.83, 0.01, 37.91], [-6.21, 2.1, 37.69], [-12.57, 7.11, 37.64], [-5.53, 8.85, 37.64], [-8.88, -1.83, 37.59], [-2.25, 0.26, 37.38], [-8.27, 2.69, 37.37], [-5.52, -0.67, 37.31], [-9.49, -0.35, 36.0], [-4.02, 2.24, 35.92], [-8.99, 6.93, 35.96], [-11.1, -2.06, 35.89], [-12.88, -0.82, 35.78], [-5.8, 0.88, 35.72], [-7.95, 4.18, 35.68], [-11.29, 0.9, 35.58], [-7.97, 1.25, 35.58], [-2.01, 1.5, 35.51], [-5.65, -0.76, 34.17], [-12.43, 7.18, 34.13], [-9.0, -1.43, 34.14], [-10.17, 3.37, 33.95], [-9.07, 7.96, 33.86], [-8.01, 2.72, 33.76], [-5.87, 2.1, 33.74], [-13.18, -0.14, 33.68], [-5.7, 8.74, 33.48], [-10.49, 6.21, 33.53], [-6.11, 0.33, 32.28], [-8.14, 4.31, 32.12], [-10.95, -2.33, 32.23], [-8.19, 1.11, 32.34], [-9.31, -0.72, 32.05], [-2.28, 1.1, 32.11], [-11.17, 0.46, 31.87], [-7.24, -1.55, 31.89], [-4.02, -0.09, 31.85], [-12.64, -1.17, 31.86]], "relaxed_positions_A": [[-12.07, 2.33, 6.84], [-10.06, 1.17, 8.11], [-10.06, 1.16, 10.91], [-12.08, 2.32, 12.18], [-10.06, 1.16, 15.31], [-12.08, 2.32, 16.58], [-12.08, 2.32, 19.37], [-10.06, 1.16, 20.63], [-12.08, 2.32, 23.76], [-10.06, 1.17, 25.05], [-10.08, 1.2, 27.84], [-12.07, 2.29, 29.2], [-14.08, 5.82, 6.84], [-12.07, 4.66, 8.11], [-12.08, 4.65, 10.91], [-14.09, 5.81, 12.18], [-12.08, 4.65, 15.31], [-14.09, 5.81, 16.58], [-14.09, 5.81, 19.37], [-12.08, 4.65, 20.63], [-14.09, 5.81, 23.76], [-12.08, 4.65, 25.05], [-12.13, 4.57, 27.86], [-14.1, 5.78, 29.17], [-8.04, 2.33, 6.84], [-6.03, 1.17, 8.11], [-6.04, 1.16, 10.91], [-8.05, 2.32, 12.18], [-6.04, 1.16, 15.31], [-8.05, 2.32, 16.58], [-8.05, 2.32, 19.37], [-6.04, 1.16, 20.63], [-8.05, 2.32, 23.76], [-6.04, 1.17, 25.04], [-6.05, 1.15, 27.84], [-8.05, 2.3, 29.17], [-10.06, 5.82, 6.84], [-8.05, 4.66, 8.11], [-8.05, 4.65, 10.91], [-10.06, 5.81, 12.18], [-8.05, 4.65, 15.31], [-10.06, 5.81, 16.58], [-10.06, 5.81, 19.37], [-8.05, 4.65, 20.63], [-10.06, 5.81, 23.76], [-8.06, 4.64, 25.01], [-8.11, 4.54, 27.78], [-10.08, 5.78, 29.08], [-10.06, -1.16, 6.84], [-10.06, 8.14, 8.11], [-10.06, 8.13, 10.91], [-10.06, -1.16, 12.18], [-10.06, 8.13, 15.31], [-10.06, -1.16, 16.58], [-10.06, -1.16, 19.37], [-10.06, 8.13, 20.63], [-10.06, -1.16, 23.76], [-10.06, 8.13, 25.03], [-9.99, 8.14, 27.83], [-10.04, -1.19, 29.02], [-4.02, 2.33, 6.84], [-2.01, 1.17, 8.11], [-2.01, 1.16, 10.91], [-4.03, 2.32, 12.18], [-2.01, 1.16, 15.31], [-4.03, 2.32, 16.58], [-4.03, 2.32, 19.37], [-2.01, 1.16, 20.63], [-4.03, 2.32, 23.76], [-2.01, 1.16, 25.03], [-2.05, 1.1, 27.83], [-4.01, 2.33, 29.14], [-6.03, 5.82, 6.84], [-4.02, 4.66, 8.11], [-4.03, 4.65, 10.91], [-6.04, 5.81, 12.18], [-4.03, 4.65, 15.31], [-6.04, 5.81, 16.58], [-6.04, 5.81, 19.37], [-4.03, 4.65, 20.63], [-6.04, 5.81, 23.76], [-4.03, 4.64, 25.0], [-4.0, 4.59, 27.77], [-6.08, 5.82, 28.88], [-6.03, -1.16, 6.84], [-6.03, 8.14, 8.11], [-6.04, 8.13, 10.91], [-6.04, -1.16, 12.18], [-6.04, 8.13, 15.31], [-6.04, -1.16, 16.58], [-6.04, -1.16, 19.37], [-6.04, 8.13, 20.63], [-6.04, -1.16, 23.76], [-6.03, 8.14, 25.04], [-6.01, 8.27, 27.84], [-6.02, -1.15, 29.15], [-14.08, -1.16, 6.84], [-12.07, -2.32, 8.11], [-12.08, -2.32, 10.91], [-14.09, -1.16, 12.18], [-12.08, -2.32, 15.31], [-14.09, -1.16, 16.58], [-14.09, -1.16, 19.37], [-12.08, -2.32, 20.63], [-14.09, -1.16, 23.76], [-12.07, -2.33, 25.02], [-12.07, -2.4, 27.81], [-14.08, -1.14, 29.03], [-2.01, 5.82, 6.84], [-14.08, 1.17, 8.11], [-14.09, 1.16, 10.91], [-2.01, 5.81, 12.18], [-14.09, 1.16, 15.31], [-2.01, 5.81, 16.58], [-2.01, 5.81, 19.37], [-14.09, 1.16, 20.63], [-2.01, 5.81, 23.76], [-14.09, 1.17, 25.03], [-14.03, 1.22, 27.82], [-2.06, 5.83, 29.02], [-4.02, 9.3, 6.84], [-2.01, 8.14, 8.11], [-2.01, 8.13, 10.91], [-4.03, 9.3, 12.18], [-2.01, 8.13, 15.31], [-4.03, 9.3, 16.58], [-4.03, 9.3, 19.37], [-2.01, 8.13, 20.63], [-4.03, 9.3, 23.76], [-2.01, 8.14, 25.04], [-2.06, 8.2, 27.84], [-4.02, 9.31, 29.23], [-13.69, 2.69, 49.04], [-4.24, 3.76, 48.85], [-3.0, 5.55, 48.96], [-2.06, -0.41, 48.88], [-0.97, 4.55, 48.67], [-2.0, 9.76, 48.65], [-13.96, 5.81, 48.77], [-7.14, 6.91, 48.5], [-11.81, 1.79, 48.49], [-2.46, 2.79, 48.41], [-14.02, 4.03, 47.33], [-14.13, -2.73, 47.1], [-4.81, 4.63, 46.99], [-2.06, 8.32, 47.05], [-3.2, 6.34, 46.9], [-10.3, 4.59, 47.01], [-5.0, 7.56, 46.74], [-1.08, 5.55, 46.71], [-12.06, 3.23, 46.78], [-6.62, 5.91, 46.65], [-10.56, 6.15, 45.35], [-15.86, 6.28, 45.26], [-13.84, 5.22, 45.3], [-13.25, 0.36, 45.04], [-11.57, 1.89, 45.0], [-4.52, 3.61, 44.99], [-1.83, -0.09, 44.98], [-3.25, 5.5, 44.74], [-1.23, 4.44, 44.74], [-6.55, 4.54, 44.66], [-10.48, 4.86, 43.37], [-5.03, 7.48, 43.28], [-1.92, 8.69, 43.3], [-12.09, 3.18, 43.22], [-13.88, 4.41, 43.14], [-6.79, 6.13, 43.1], [-14.98, 2.44, 43.04], [-12.28, 6.09, 42.98], [-0.94, 2.98, 42.93], [-3.02, 6.75, 42.87], [-12.67, -2.47, 41.58], [-5.33, 8.94, 41.5], [-9.96, 3.85, 41.47], [-3.15, 5.08, 41.38], [-2.0, 9.72, 41.26], [-1.0, 4.49, 41.26], [-12.93, 0.41, 41.14], [-14.17, 5.14, 41.04], [-12.76, 7.01, 41.01], [-3.41, 7.97, 40.93], [-7.02, 5.72, 39.64], [-15.15, 2.52, 39.59], [-11.85, 2.89, 39.54], [-1.1, 3.06, 39.48], [-10.25, 4.57, 39.37], [-3.25, 6.34, 39.41], [-12.04, 5.8, 39.3], [-0.07, 0.29, 39.22], [-5.02, 4.99, 39.24], [-13.66, 4.12, 39.14], [-3.52, 7.91, 37.86], [-14.86, 1.06, 37.8], [-6.79, 6.98, 37.79], [-14.25, 5.58, 37.58], [-4.52, 3.62, 37.53], [-11.56, 1.88, 37.53], [-2.84, 5.14, 37.48], [-10.3, 3.75, 37.27], [-2.23, 9.66, 37.26], [-13.57, 2.81, 37.2], [-3.45, 6.63, 35.93], [-12.07, 5.72, 35.84], [-0.93, 3.42, 35.88], [-5.06, 4.92, 35.78], [-6.84, 6.15, 35.7], [-13.86, 4.39, 35.67], [-13.99, -2.8, 35.59], [-5.25, 7.86, 35.49], [-1.95, 8.22, 35.49], [-10.05, 4.99, 35.45], [-13.67, 2.74, 34.13], [-4.34, 3.67, 34.07], [-2.92, 5.54, 34.08], [-2.16, -0.13, 33.88], [-0.99, 4.47, 33.83], [-1.97, 9.7, 33.7], [-13.94, 5.6, 33.71], [-7.14, 6.85, 33.61], [-11.73, 1.79, 33.44], [-2.42, 2.72, 33.46], [-14.12, 3.86, 32.3], [-14.24, -2.65, 32.12], [-4.81, 4.64, 32.16], [-2.11, 8.1, 32.27], [-3.18, 6.26, 32.05], [-10.27, 4.61, 32.11], [-5.06, 7.41, 31.86], [-1.09, 5.45, 31.88], [-12.05, 3.49, 31.81], [-6.51, 5.77, 31.86], [-5.64, -0.8, 49.04], [-12.3, 7.25, 48.85], [-9.04, -1.42, 48.96], [-10.11, 3.07, 48.88], [-9.03, 8.03, 48.67], [-8.04, 2.79, 48.65], [-5.91, 2.33, 48.77], [-13.18, -0.06, 48.5], [-5.78, 8.76, 48.49], [-10.51, 6.27, 48.41], [-5.97, 0.55, 47.33], [-8.09, 4.25, 47.1], [-10.84, -2.34, 46.99], [-8.1, 1.35, 47.05], [-9.24, -0.63, 46.9], [-2.25, 1.11, 47.01], [-11.04, 0.59, 46.74], [-7.12, -1.42, 46.71], [-4.01, -0.25, 46.78], [-12.66, -1.06, 46.65], [-2.51, 2.67, 45.35], [-7.8, 2.8, 45.26], [-5.78, 1.74, 45.3], [-7.21, 7.34, 45.04], [-5.54, 8.87, 45.0], [-12.57, 7.1, 44.99], [-9.89, 3.4, 44.98], [-9.29, -1.47, 44.74], [-9.28, 7.93, 44.74], [-12.59, -2.43, 44.66], [-2.43, 1.37, 43.37], [-11.07, 0.51, 43.28], [-7.96, 1.72, 43.3], [-4.04, -0.31, 43.22], [-5.83, 0.92, 43.14], [-12.83, -0.85, 43.1], [-6.93, -1.05, 43.04], [-4.23, 2.6, 42.98], [-8.99, 6.46, 42.93], [-9.06, -0.22, 42.87], [-6.63, 4.5, 41.58], [-11.37, 1.97, 41.5], [-1.91, 0.36, 41.47], [-9.19, -1.89, 41.38], [-8.04, 2.75, 41.26], [-9.05, 7.98, 41.26], [-6.89, 7.39, 41.14], [-6.12, 1.65, 41.04], [-4.71, 3.53, 41.01], [-9.45, 0.99, 40.93], [-13.06, -1.26, 39.64], [-7.1, -0.97, 39.59], [-3.8, -0.59, 39.54], [-9.15, 6.54, 39.48], [-2.2, 1.09, 39.37], [-9.29, -0.63, 39.41], [-3.99, 2.32, 39.3], [-8.12, 3.78, 39.22], [-11.05, -1.99, 39.24], [-5.6, 0.63, 39.14], [-9.56, 0.94, 37.86], [-8.82, 8.04, 37.8], [-12.83, 0.0, 37.79], [-6.2, 2.1, 37.58], [-12.57, 7.1, 37.53], [-5.53, 8.85, 37.53], [-8.88, -1.83, 37.48], [-2.24, 0.26, 37.27], [-8.27, 2.69, 37.26], [-5.52, -0.68, 37.2], [-9.49, -0.35, 35.93], [-4.02, 2.23, 35.84], [-8.98, 6.91, 35.87], [-11.1, -2.06, 35.79], [-12.87, -0.83, 35.71], [-5.8, 0.9, 35.66], [-7.94, 4.18, 35.6], [-11.28, 0.89, 35.49], [-7.98, 1.25, 35.49], [-1.99, 1.5, 35.45], [-5.65, -0.76, 34.11], [-12.41, 7.17, 34.08], [-8.98, -1.44, 34.09], [-10.18, 3.36, 33.88], [-9.07, 7.95, 33.81], [-8.0, 2.73, 33.71], [-5.87, 2.11, 33.68], [-13.17, -0.12, 33.62], [-5.71, 8.74, 33.43], [-10.48, 6.21, 33.47], [-6.11, 0.34, 32.29], [-8.15, 4.32, 32.09], [-10.95, -2.3, 32.22], [-8.19, 1.12, 32.31], [-9.3, -0.7, 32.07], [-2.28, 1.09, 32.11], [-11.17, 0.48, 31.82], [-7.25, -1.53, 31.85], [-4.04, -0.07, 31.79], [-12.64, -1.16, 31.85]], "largest_force_eV_per_A": 0.077}, "run_times": ["structure search with the learned potential PET-MAD and D3 (332 atoms): 634 s on 16 vCPUs (AMD EPYC).", "r²SCAN+rVV10 potentials and edges of a bulk crystal in our DFT code, 2 runs (8 to 40 atoms): 8 to 13 s each on 16 vCPUs (Intel Xeon).", "HSE06 band edges of a bulk crystal in our DFT code (8 atoms): 14 s on 16 vCPUs (Intel Xeon).", "HSE06 band edges of a bulk crystal in our DFT code (40 atoms): 229 s on 60 vCPUs (Intel Xeon).", "r²SCAN+rVV10 relaxation of a slab in our DFT code, 2 runs (332 atoms): 1,741 to 2,652 s each on 60 vCPUs (Intel Xeon).", "r²SCAN+rVV10 single point of a slab in our DFT code, 2 runs (332 atoms): 630 to 799 s each on 60 vCPUs (Intel Xeon).", "r²SCAN+rVV10 relaxation of a slab in our DFT code, 3 runs (132 to 200 atoms): 181 to 1,227 s each on 16 vCPUs (AMD EPYC, Intel Xeon).", "r²SCAN+rVV10 single point of a slab in our DFT code, 3 runs (132 to 200 atoms): 135 to 346 s each on 16 vCPUs (AMD EPYC, Intel Xeon)."]}